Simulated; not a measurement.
{"material": "Ia-3 Dy₂O₃(110) on Fm-3m CdF₂(110)", "family": "junctions of semiconductors and insulators", "design": {"substrate": "CdF2", "film": "Dy2O3", "fit": 1}, "method": "One abrupt interface between two stoichiometric slabs in vacuum, at 0 K, with the film strained to the substrate. Indices are on the axes of each space group's standard setting. Each crystal was relaxed beforehand in r²SCAN+rVV10 in VASP. The learned potential PET-MAD ranked its faces and endings, and with D3 chose the arrangement, and but for magnetic metals and some other magnets set the film's thinning and inner displacements and each slab's far face, which DFT holds as they are. r²SCAN+rVV10 in our DFT code (PAW, 480 eV, dipole correction) relaxed up to 6 Å on each side of the interface, and the same atoms of each slab alone, for up to three pairs of endings. The values are those of the pair with the highest work of separation less the cost of its two cuts, which is the potential's less what the bare slabs gain in DFT. Band edges are those of the unstrained bulk crystals in HSE06, plus any spin–orbit shift from r²SCAN in VASP, lined up by the atoms' potentials in each slab's middle, and followed to the interface along any field there.", "check_against_measurements": {"summary": "The valence offsets were compared with published measurements on 103 pairs, whatever face was measured, and the conduction offsets on 40, many of them derived from measured gaps. They were 0.91 and 0.93 eV off (root mean square). Half of the valence offsets were within 0.38 eV, but 19 missed by over 1 eV, and the worst by 3.9 eV. Sorted afterwards, those with a face that is said to be made neutral by a partly filled plane, or with a warning of a field, did no better than predicting no change, and those with a gap of over 6 eV were about 1.2 eV off. The work and the dipole are unchecked. About a fifth of the library was added after this comparison: most of its magnets, ordered alloys and semimetals, every crystal of over 24 atoms, and those with Pr, Nd or a noble gas.", "properties": {"valence offset": {"bar": "missed, with a mean error in a change of 0.92 eV, against a bar of 0.35 and 1.76 for predicting no change", "least_change_taken_as_resolved": "0.95 eV"}, "conduction offset": {"bar": "missed, with a mean error in a change of 0.70 eV, against a bar of 0.35 and 1.42 for predicting no change", "least_change_taken_as_resolved": "0.95 eV"}}}, "known_limit": "Where our DFT code holds a lanthanide's 4f shell in the core, it uses pslibrary's PAW files with an added f projector. That projector was set by agreement with VASP, so a repeat in VASP isn't wholly independent. Our DFT code often warns that a k-mesh, which is shifted off Γ, lacks the crystal's symmetry. For 107 bulk crystals with that warning, the HSE06 gaps were within 0.1 eV of VASP's. Its effect on the slabs is untested.", "warnings": ["The 4f electrons of Dy are held in the core, as for a trivalent atom, by pslibrary's PAW files with an added f projector that was set by agreement with VASP.", "Only those faces of Dy₂O₃ that have small cells were tried, so it may have one of lower energy.", "Nothing tests how far the two crystals would react in time, or whether this interface could be grown. Other faces, endings or oxygen contents can give very different values."], "substrate": {"formula": "CdF2", "space_group": "Fm-3m", "lattice_lengths_A": [5.378, 5.378, 5.378], "face": "(110)", "cells_in_the_ending": 1, "outer_planes_before_relaxing": "CdF₂, CdF₂ at 1.9 Å", "on_the_relaxed_bare_face": "each element's outermost atom lies at a depth of 0.0 Å for F and 0.2 Å for Cd", "hse06_gap_eV": 5.22, "r2scan_rvv10_gap_without_spin_orbit_coupling_eV": 3.74, "spin_orbit_coupling_included": true, "bare_ionisation_energy_eV": 8.98, "bare_electron_affinity_eV": 3.76}, "film": {"formula": "Dy2O3", "space_group": "Ia-3", "lattice_lengths_A": [10.57, 10.57, 10.57], "face": "(110)", "cells_in_the_ending": 1, "outer_planes_before_relaxing": "DyO₃, Dy₃O₂ at 0.4 Å, O at 0.6 Å, Dy₃O₃ at 2.1 Å", "on_the_relaxed_bare_face": "each element's outermost atom lies at a depth of 0.0 Å for O and 0.2 Å for Dy", "note": "The lattice lengths are the unstrained crystal's, and the bare levels the strained film's.", "hse06_gap_eV": 5.49, "r2scan_rvv10_gap_without_spin_orbit_coupling_eV": 4.43, "spin_orbit_coupling_included": true, "bare_ionisation_energy_eV": 6.09, "bare_electron_affinity_eV": 0.6}, "fit": "1 cell of Dy₂O₃(110) on 4 of CdF₂(110), with [1-11] along [1-1-1], in 81.8 Å² and 220 atoms; the film is strained by +1.8% and +1.8% in the plane and −1.3% along its normal", "values": {"valence_offset_eV": 2.2, "conduction_offset_eV": 2.47, "work_of_separation_J_per_m2": 2.3, "shortest_distance_across_A": 2.15, "interface_dipole_eV": -0.69, "alignment": "staggered (type II), with the lower conduction edge in CdF₂ and the higher valence edge in Dy₂O₃"}, "standard_errors": {"work_of_separation_J_per_m2": 0.01, "valence_offset_eV": 0.03, "conduction_offset_eV": 0.03, "interface_dipole_eV": 0.12, "shortest_distance_across_A": 0.01}, "definitions": {"valence_offset_eV": "The film's valence edge less the substrate's.", "conduction_offset_eV": "The film's conduction edge less the substrate's.", "work_of_separation_J_per_m2": "The energy to part the interface into two relaxed slabs, with the film still strained.", "shortest_distance_across_A": "The shortest distance between an atom of the substrate and one of the film.", "interface_dipole_eV": "How far joining raises the film's levels against the substrate's, from where a common vacuum level puts them.", "standard_errors": "Rough allowances for tied endings, a field in a slab, charge in r²SCAN's bands or a semimetal's gap on the k-mesh. They aren't statistical, and leave out the method's own error."}, "search": ["the learned potential PET-MAD, with D3's dispersion, relaxed 32 placings of 2 pairs of endings, and has a work of separation of 2.37 J/m² for this one", "CdF₂ ends, before relaxing and in one cell of its face, in CdF₂, CdF₂ at 1.9 Å", "Dy₂O₃ ends, before relaxing and in one cell of its face, in DyO₃, Dy₃O₂ at 0.4 Å, O at 0.6 Å, Dy₃O₃ at 2.1 Å", "the potential has no spin, and was given Y in place of Dy"], "other_endings": ["in the same DFT with Dy₂O₃ ending in Dy₃O₃, DyO₃ at 0.4 Å, DyO₃ at 1.9 Å, Dy₃O₂ at 2.2 Å, which ranks 0.02 J/m² behind: valence offset +2.14 eV, conduction offset +2.41 eV, dipole −0.94 eV and work of separation 2.28 J/m², with a bare ionisation energy of 5.90 eV for Dy₂O₃ and O–Cd nearest across (its joined cell's furthest atom, of F, moved 0.34 Å)", "another pair of endings ties with the first, in this ranking or in the potential's alone, so its values could have come first"], "bonding": "shortest distance across 2.15 Å (O–Cd, the film's atom first); contacts within 1.17 times their covalent radii and 0.7 Å of both atoms' shortest: O–Cd 7.3 per nm² at 2.15–2.44 Å, Dy–F 9.8 per nm² at 2.23–2.41 Å", "structure": {"cell_A": [[7.606, 5.378, 0.0], [-7.606, 5.378, 0.0], [0.0, 0.0, 50.4]], "symbols": "Cd F F Cd F F Cd F F Cd F F Cd F F Cd F F Cd F F Cd F F Cd F F Cd F F Cd F F Cd F F Cd F F Cd F F Cd F F Cd F F Cd F F Cd F F Cd F F Cd F F Cd F F Cd F F Cd F F Cd F F Cd F F Cd F F Cd F F Cd F F Cd F F Cd F F Cd F F Cd F F Cd F F Cd F F Cd F F Cd F F Cd F F Cd F F Cd F F Cd F F Dy O O O Dy Dy O O O Dy O Dy O O Dy Dy O O Dy O Dy O O O Dy Dy O O O Dy O Dy O O Dy Dy O O Dy O Dy O O O Dy Dy O O O Dy O Dy O O Dy Dy O O Dy O Dy O O O Dy Dy O O O Dy O Dy O O Dy Dy O O Dy O Dy O O O Dy Dy O O O Dy O Dy O O Dy Dy O O Dy O", "substrate_atoms": 120, "positions_from_the_learned_potential_A": [[-1.9, 8.07, 7.51], [3.8, 3.96, 7.31], [-3.8, 6.8, 7.32], [-3.8, 5.38, 9.16], [-1.9, 6.7, 9.29], [5.7, 4.06, 9.29], [-1.9, 8.07, 11.17], [3.8, 4.03, 11.14], [-3.8, 6.72, 11.14], [3.8, 5.38, 13.04], [-1.9, 6.72, 13.04], [5.7, 4.03, 13.04], [-1.9, 8.07, 14.94], [3.8, 4.03, 14.94], [-3.8, 6.72, 14.94], [-3.8, 5.38, 16.84], [-1.9, 6.72, 16.84], [-1.9, 9.41, 16.84], [-1.9, 8.07, 18.74], [3.8, 4.03, 18.74], [-3.8, 6.72, 18.74], [-3.79, 5.4, 20.6], [-1.89, 6.73, 20.67], [5.62, 4.04, 20.67], [-1.96, 8.13, 22.52], [3.67, 4.08, 22.74], [-3.8, 6.75, 22.58], [-3.78, 5.25, 24.36], [-2.09, 6.67, 24.74], [-1.88, 9.3, 24.44], [1.9, 2.69, 7.51], [-0.0, 3.96, 7.31], [0.0, 1.42, 7.32], [-0.0, 10.76, 9.16], [-5.7, 6.7, 9.29], [1.9, 4.06, 9.29], [1.9, 2.69, 11.17], [-0.0, 4.03, 11.14], [-0.0, 1.34, 11.14], [-0.0, 5.38, 13.04], [-5.7, 6.72, 13.04], [1.9, 4.03, 13.04], [1.9, 2.69, 14.94], [0.0, 4.03, 14.94], [0.0, 1.34, 14.94], [0.0, 0.0, 16.84], [1.9, 1.34, 16.84], [1.9, 4.03, 16.84], [1.9, 2.69, 18.74], [0.0, 4.03, 18.74], [0.0, 1.34, 18.74], [-7.59, 5.37, 20.61], [1.88, 1.34, 20.69], [1.93, 4.03, 20.65], [1.88, 2.73, 22.54], [0.01, 4.12, 22.51], [0.07, 1.41, 22.74], [7.58, 5.39, 24.51], [-5.53, 6.66, 24.64], [1.56, 3.96, 24.66], [1.9, 8.07, 7.51], [-0.0, 9.34, 7.31], [0.0, 6.8, 7.32], [-0.0, 5.38, 9.16], [1.9, 6.7, 9.29], [-5.71, 4.06, 9.29], [1.9, 8.07, 11.17], [-0.0, 9.41, 11.14], [-0.0, 6.72, 11.14], [-0.0, 10.76, 13.04], [1.9, 6.72, 13.04], [-5.7, 4.03, 13.04], [1.9, 8.07, 14.94], [-0.0, 9.41, 14.94], [-0.0, 6.72, 14.94], [0.0, 5.38, 16.84], [1.9, 6.72, 16.84], [-5.7, 4.03, 16.84], [1.9, 8.07, 18.74], [-0.0, 9.41, 18.74], [-0.0, 6.72, 18.74], [-0.02, 5.37, 20.6], [1.82, 6.7, 20.63], [-5.66, 4.04, 20.65], [1.91, 8.03, 22.43], [-0.04, 9.49, 22.49], [-0.09, 6.82, 22.66], [-0.01, 5.57, 24.51], [2.05, 6.66, 24.37], [1.9, 9.29, 24.25], [-1.9, 2.69, 7.51], [-3.81, 3.96, 7.31], [3.81, 6.8, 7.32], [3.8, 5.38, 9.16], [5.7, 6.7, 9.29], [-1.9, 4.06, 9.29], [-1.9, 2.69, 11.17], [-3.8, 4.03, 11.14], [3.8, 6.72, 11.14], [-3.8, 5.38, 13.04], [5.7, 6.72, 13.04], [-1.9, 4.03, 13.04], [-1.9, 2.69, 14.94], [-3.8, 4.03, 14.94], [3.8, 6.72, 14.94], [3.8, 5.38, 16.84], [-1.9, 1.34, 16.84], [-1.9, 4.03, 16.84], [-1.9, 2.69, 18.74], [-3.8, 4.03, 18.74], [3.8, 6.72, 18.74], [3.79, 5.4, 20.62], [-1.81, 1.32, 20.65], [-1.9, 4.03, 20.62], [-1.85, 2.67, 22.47], [-3.66, 4.05, 22.52], [3.81, 6.79, 22.38], [3.76, 5.16, 24.74], [5.53, 6.63, 24.35], [-1.6, 3.93, 24.56], [-0.36, 5.22, 43.0], [5.89, 4.42, 43.04], [1.92, 9.07, 43.09], [-2.15, 6.5, 42.96], [-3.84, 4.97, 42.82], [3.8, 4.92, 42.81], [-5.38, 6.46, 42.68], [-1.82, 3.73, 42.74], [1.67, 4.3, 42.85], [-7.27, 5.21, 42.66], [3.72, 6.59, 41.49], [-1.67, 8.02, 41.47], [0.16, 6.5, 41.35], [-0.17, 1.55, 41.2], [1.84, 2.62, 41.23], [1.91, 7.99, 41.18], [3.92, 3.68, 41.06], [-3.97, 4.07, 40.83], [-2.14, 2.59, 40.9], [0.14, 9.4, 40.83], [3.52, 5.32, 39.47], [-5.48, 6.51, 39.43], [-1.99, 6.97, 39.46], [1.57, 4.04, 39.34], [-0.01, 5.67, 39.26], [0.01, 0.31, 39.27], [-1.57, 4.04, 39.21], [1.99, 6.91, 39.11], [5.44, 6.48, 39.1], [-3.56, 5.35, 39.05], [-0.11, 9.42, 37.75], [2.15, 2.63, 37.66], [3.97, 4.13, 37.66], [-3.97, 3.7, 37.53], [-1.91, 8.02, 37.43], [-1.91, 2.65, 37.43], [0.15, 1.59, 37.34], [-0.18, 6.54, 37.2], [1.64, 8.04, 37.2], [-3.72, 6.63, 37.12], [7.34, 5.33, 35.82], [-1.67, 4.17, 35.76], [1.82, 3.73, 35.75], [5.37, 6.63, 35.65], [3.79, 5.0, 35.59], [-3.82, 4.98, 35.59], [2.22, 6.63, 35.52], [-1.84, 9.11, 35.43], [1.65, 9.55, 35.42], [0.24, 5.33, 35.36], [-3.91, 6.63, 34.06], [-1.66, 2.66, 33.97], [0.16, 1.16, 33.98], [-0.17, 6.97, 33.84], [1.89, 8.02, 33.74], [1.89, 2.64, 33.74], [-3.66, 3.7, 33.65], [3.62, 4.13, 33.51], [-2.17, 8.01, 33.51], [0.09, 4.04, 33.43], [-4.07, 5.33, 32.13], [2.13, 6.49, 32.07], [-1.99, 1.55, 32.06], [1.57, 9.41, 31.97], [-0.01, 0.29, 31.9], [-0.01, 5.69, 31.9], [-1.59, 9.42, 31.84], [1.97, 1.56, 31.74], [-2.16, 6.5, 31.73], [4.05, 5.34, 31.67], [-0.1, 4.05, 30.39], [2.16, 8.0, 30.25], [-3.63, 4.12, 30.31], [3.62, 3.7, 30.16], [-1.9, 2.65, 30.06], [-1.92, 8.03, 30.01], [0.15, 6.98, 29.97], [-0.18, 1.16, 29.85], [1.62, 2.68, 29.84], [3.89, 6.62, 29.73], [-0.26, 5.39, 28.39], [-1.7, 9.55, 28.35], [1.87, 9.08, 28.34], [-2.22, 6.64, 28.26], [-3.79, 5.01, 28.21], [3.77, 4.96, 28.16], [-5.4, 6.61, 28.16], [-1.8, 3.72, 28.08], [1.61, 4.16, 28.05], [-7.36, 5.31, 27.98], [3.75, 6.59, 26.62], [-1.65, 8.1, 26.48], [0.16, 6.56, 26.52], [-0.18, 1.57, 26.49], [1.84, 2.62, 26.44], [1.91, 8.07, 26.24], [3.86, 3.53, 26.38], [-3.87, 4.11, 26.21], [-2.16, 2.57, 26.23], [0.11, 9.39, 26.19]], "relaxed_positions_A": [[-1.9, 8.07, 7.51], [3.8, 3.96, 7.31], [-3.8, 6.8, 7.32], [-3.8, 5.38, 9.16], [-1.9, 6.7, 9.29], [5.7, 4.06, 9.29], [-1.9, 8.07, 11.17], [3.8, 4.03, 11.14], [-3.8, 6.72, 11.14], [3.8, 5.38, 13.04], [-1.9, 6.72, 13.04], [5.7, 4.03, 13.04], [-1.9, 8.07, 14.94], [3.8, 4.03, 14.94], [-3.8, 6.72, 14.94], [-3.8, 5.38, 16.84], [-1.9, 6.72, 16.84], [-1.9, 9.41, 16.84], [-1.9, 8.07, 18.74], [3.8, 4.03, 18.74], [-3.8, 6.72, 18.74], [-3.79, 5.4, 20.63], [-1.9, 6.74, 20.65], [5.63, 4.03, 20.66], [-1.95, 8.12, 22.55], [3.67, 4.1, 22.71], [-3.8, 6.76, 22.55], [-3.78, 5.26, 24.37], [-2.08, 6.7, 24.67], [-1.89, 9.32, 24.42], [1.9, 2.69, 7.51], [-0.0, 3.96, 7.31], [0.0, 1.42, 7.32], [-0.0, 10.76, 9.16], [-5.7, 6.7, 9.29], [1.9, 4.06, 9.29], [1.9, 2.69, 11.17], [-0.0, 4.03, 11.14], [-0.0, 1.34, 11.14], [0.0, 5.38, 13.04], [-5.7, 6.72, 13.04], [1.9, 4.03, 13.04], [1.9, 2.69, 14.94], [0.0, 4.03, 14.94], [0.0, 1.34, 14.94], [0.0, 0.0, 16.84], [1.9, 1.34, 16.84], [1.9, 4.03, 16.84], [1.9, 2.69, 18.74], [0.0, 4.03, 18.74], [0.0, 1.34, 18.74], [-7.59, 5.37, 20.65], [1.89, 1.34, 20.67], [1.93, 4.02, 20.64], [1.89, 2.72, 22.57], [0.01, 4.08, 22.49], [0.07, 1.36, 22.68], [7.57, 5.41, 24.52], [-5.52, 6.7, 24.59], [1.56, 3.95, 24.63], [1.9, 8.07, 7.51], [-0.0, 9.34, 7.31], [0.0, 6.8, 7.32], [-0.0, 5.38, 9.16], [1.9, 6.7, 9.29], [-5.71, 4.06, 9.29], [1.9, 8.07, 11.17], [-0.0, 9.41, 11.14], [-0.0, 6.72, 11.14], [0.0, 10.76, 13.04], [1.9, 6.72, 13.04], [-5.7, 4.03, 13.04], [1.9, 8.07, 14.94], [0.0, 9.41, 14.94], [0.0, 6.72, 14.94], [0.0, 5.38, 16.84], [1.9, 6.72, 16.84], [-5.7, 4.03, 16.84], [1.9, 8.07, 18.74], [0.0, 9.41, 18.74], [0.0, 6.72, 18.74], [-0.02, 5.37, 20.64], [1.82, 6.7, 20.61], [-5.66, 4.04, 20.63], [1.9, 8.04, 22.44], [-0.03, 9.44, 22.47], [-0.09, 6.77, 22.62], [-0.0, 5.57, 24.52], [2.05, 6.68, 24.34], [1.9, 9.3, 24.25], [-1.9, 2.69, 7.51], [-3.81, 3.96, 7.31], [3.81, 6.8, 7.32], [3.8, 5.38, 9.16], [5.7, 6.7, 9.29], [-1.9, 4.06, 9.29], [-1.9, 2.69, 11.17], [-3.8, 4.03, 11.14], [3.8, 6.72, 11.14], [-3.8, 5.38, 13.04], [5.7, 6.72, 13.04], [-1.9, 4.03, 13.04], [-1.9, 2.69, 14.94], [-3.8, 4.03, 14.94], [3.8, 6.72, 14.94], [3.8, 5.38, 16.84], [-1.9, 1.34, 16.84], [-1.9, 4.03, 16.84], [-1.9, 2.69, 18.74], [-3.8, 4.03, 18.74], [3.8, 6.72, 18.74], [3.79, 5.38, 20.66], [-1.81, 1.32, 20.62], [-1.9, 4.03, 20.6], [-1.85, 2.67, 22.48], [-3.66, 4.07, 22.51], [3.81, 6.84, 22.33], [3.76, 5.15, 24.76], [5.52, 6.66, 24.31], [-1.6, 3.93, 24.54], [-0.36, 5.21, 42.95], [5.89, 4.41, 42.99], [1.91, 9.07, 43.04], [-2.15, 6.5, 42.91], [-3.84, 4.96, 42.77], [3.8, 4.91, 42.76], [-5.38, 6.45, 42.63], [-1.82, 3.72, 42.69], [1.67, 4.29, 42.8], [-7.27, 5.2, 42.61], [3.72, 6.58, 41.44], [-1.67, 8.01, 41.42], [0.16, 6.49, 41.3], [-0.18, 1.55, 41.15], [1.83, 2.61, 41.18], [1.91, 7.98, 41.13], [3.92, 3.68, 41.01], [-3.97, 4.06, 40.77], [-2.14, 2.58, 40.84], [0.14, 9.39, 40.78], [3.52, 5.31, 39.42], [-5.48, 6.5, 39.38], [-1.99, 6.96, 39.41], [1.57, 4.03, 39.29], [-0.01, 5.66, 39.21], [0.01, 0.3, 39.22], [-1.58, 4.03, 39.16], [1.99, 6.91, 39.06], [5.44, 6.47, 39.05], [-3.56, 5.35, 39.0], [-0.11, 9.41, 37.7], [2.15, 2.62, 37.61], [3.97, 4.12, 37.61], [-3.97, 3.69, 37.48], [-1.91, 8.01, 37.38], [-1.91, 2.64, 37.38], [0.14, 1.58, 37.29], [-0.18, 6.53, 37.15], [1.64, 8.03, 37.15], [-3.72, 6.62, 37.07], [7.34, 5.32, 35.77], [-1.67, 4.16, 35.7], [1.81, 3.72, 35.7], [5.37, 6.62, 35.6], [3.79, 4.99, 35.54], [-3.82, 4.97, 35.54], [2.22, 6.62, 35.47], [-1.84, 9.1, 35.38], [1.65, 9.54, 35.37], [0.24, 5.32, 35.31], [-3.91, 6.62, 34.01], [-1.66, 2.65, 33.92], [0.16, 1.15, 33.92], [-0.17, 6.96, 33.79], [1.89, 8.01, 33.69], [1.89, 2.64, 33.69], [-3.66, 3.69, 33.6], [3.62, 4.12, 33.46], [-2.17, 8.0, 33.46], [0.08, 4.03, 33.38], [-4.07, 5.32, 32.08], [2.13, 6.48, 32.02], [-1.99, 1.55, 32.01], [1.57, 9.41, 31.91], [-0.01, 0.28, 31.85], [-0.01, 5.68, 31.85], [-1.59, 9.41, 31.79], [1.97, 1.55, 31.69], [-2.16, 6.49, 31.68], [4.05, 5.33, 31.62], [-0.1, 4.04, 30.33], [2.16, 7.99, 30.23], [-3.63, 4.11, 30.25], [3.62, 3.69, 30.1], [-1.9, 2.64, 30.03], [-1.92, 8.01, 29.99], [0.15, 6.97, 29.91], [-0.18, 1.16, 29.8], [1.61, 2.66, 29.81], [3.89, 6.62, 29.68], [-0.27, 5.37, 28.37], [-1.7, 9.53, 28.31], [1.87, 9.07, 28.29], [-2.22, 6.63, 28.21], [-3.78, 5.0, 28.19], [3.77, 4.94, 28.14], [-5.4, 6.61, 28.13], [-1.8, 3.72, 28.04], [1.61, 4.16, 28.0], [-7.35, 5.29, 27.96], [3.75, 6.59, 26.59], [-1.66, 8.09, 26.49], [0.16, 6.54, 26.49], [-0.17, 1.54, 26.44], [1.84, 2.61, 26.44], [1.91, 8.08, 26.23], [3.86, 3.51, 26.35], [-3.87, 4.1, 26.18], [-2.16, 2.56, 26.22], [0.11, 9.37, 26.16]], "largest_force_eV_per_A": 0.017}, "run_times": ["structure search with the learned potential PET-MAD and D3 (220 atoms): 680 s on 16 vCPUs (AMD EPYC).", "r²SCAN+rVV10 potentials and edges of a bulk crystal in our DFT code, 2 runs (3 to 40 atoms): 8 to 9 s each on 16 vCPUs (AMD EPYC).", "HSE06 band edges of a bulk crystal in our DFT code (3 atoms): 5 s on 16 vCPUs (AMD EPYC).", "HSE06 band edges of a bulk crystal in our DFT code (40 atoms): 116 s on 60 vCPUs (AMD EPYC).", "r²SCAN+rVV10 relaxation of a slab in our DFT code, 5 runs (100 to 220 atoms): 68 to 1,132 s each on 16 vCPUs (AMD EPYC, Intel Xeon).", "r²SCAN+rVV10 single point of a slab in our DFT code, 2 runs (220 atoms): 429 to 432 s each on 60 vCPUs (Intel Xeon).", "r²SCAN+rVV10 single point of a slab in our DFT code, 3 runs (100 to 120 atoms): 86 to 149 s each on 16 vCPUs (AMD EPYC)."]}